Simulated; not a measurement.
{"series": "Wet etching by water, helped by NH₃, with 3 further water molecules: Si–SiH₃, with H or OH on the centre", "what_changes": "the number of OH groups on the centre", "about": "These values are gathered from the members' own records, and the series may have further members that aren't given here. A pair of members is compared in the methods that have both. The methods disagree on it if two put it in opposite orders, each by more than any stated margin, and it's otherwise too close to tell if one is within that margin. Signs are counted likewise. A percentage is null where the mean size is within the margin. Agreement between methods doesn't show that they're right.", "quantities": [{"quantity": "the free-energy barrier at 25 °C, in kJ/mol, as the largest rise from the separate reactants, their complex or an intermediate", "methods_and_checks": ["Each cluster is a free molecule, whose name gives the bond that breaks after a dash, or as atoms 1 and 2 of its SMILES, and one step's rate isn't a film's etch rate. The functionals' values are def2-TZVPD single points by PySCF 2.15.1, in SMD water unless another continuum is named, on B3LYP-D4's structures, which a learned potential proposed, and with B3LYP-D4's vibrations. Any CCSD(T) is Psi4 1.11's DLPNO, with MP2's correction to the basis limit and ωB97M-V's solvation. The separate reactants are the cluster alone, and the etchant with its waters, each at 1 mol/L but for water, which is pure. Every method's barrier is along the path whose top is the lowest found by ωB97M-V, though it may start from a minimum beside that path, and every method's highest free energy is on that same path, which needn't be the lowest by the other methods. These calculations missed their check against measurements. ωB97M-V's barriers are 13 kJ/mol (17%) off on average for molecules in water, and order 49 of 53 clearly different pairs rightly, but its differences are about as far off as the measured ones are large. Against films' etch rates it's 27 kJ/mol (30%) off for Si, Ge and their compounds, and 44 (54%) too low for metals' oxides. It orders only 24 of 35 clear pairs of films rightly, and wrongly makes nitride faster than silica in dilute HF, and Ge slower than Si in H₂O₂.", "Water's own path also runs in such a bath, so a barrier above water's doesn't mean that this etchant slows the step."], "members": [{"member": "SiH₃–SiH₃", "note": "Associative.", "ωB97M-V": 80.1, "PBE0-D3(BJ)": 82.0, "r²SCAN-D4": 83.0, "LC-ωPBE-D3(BJ)": 93.8, "CCSD(T)": 92.8, "ωB97M-V in C-PCM": 83.6}, {"member": "SiH₂(OH)–SiH₃", "note": "Associative.", "ωB97M-V": 53.4, "PBE0-D3(BJ)": 52.7, "r²SCAN-D4": 51.0, "LC-ωPBE-D3(BJ)": 67.9, "CCSD(T)": 63.8, "ωB97M-V in C-PCM": 52.6}, {"member": "SiH(OH)₂–SiH₃", "note": "Associative.", "ωB97M-V": 54.1, "PBE0-D3(BJ)": 49.7, "r²SCAN-D4": 45.2, "LC-ωPBE-D3(BJ)": 64.0, "CCSD(T)": 60.3, "ωB97M-V in C-PCM": 52.6}, {"member": "Si(OH)₃–SiH₃", "note": "Associative.", "ωB97M-V": 63.0, "PBE0-D3(BJ)": 60.1, "r²SCAN-D4": 52.1, "LC-ωPBE-D3(BJ)": 66.1, "CCSD(T)": 73.4, "ωB97M-V in C-PCM": 66.8}], "agreement": {"margin": 4.0, "all methods": {"on_each_member's_sign": {"agree": 4, "disagree": 0}, "on_each_pair's_order": {"agree": 3, "disagree": 0, "too_close_to_tell": 3}}, "PBE0-D3(BJ) against ωB97M-V": {"on_each_member's_sign": {"agree": 4, "disagree": 0}, "on_each_pair's_order": {"agree": 5, "disagree": 0, "too_close_to_tell": 1}, "mean_difference": -1.52, "mean_absolute_difference_as_percent_of_the_mean_size": 4.0, "mean_absolute_difference_in_changes_between_members_as_percent_of_their_mean_size": 23.7}, "r²SCAN-D4 against ωB97M-V": {"on_each_member's_sign": {"agree": 4, "disagree": 0}, "on_each_pair's_order": {"agree": 4, "disagree": 0, "too_close_to_tell": 2}, "mean_difference": -4.82, "mean_absolute_difference_as_percent_of_the_mean_size": 10.0, "mean_absolute_difference_in_changes_between_members_as_percent_of_their_mean_size": 53.8}, "LC-ωPBE-D3(BJ) against ωB97M-V": {"on_each_member's_sign": {"agree": 4, "disagree": 0}, "on_each_pair's_order": {"agree": 3, "disagree": 0, "too_close_to_tell": 3}, "mean_difference": 10.3, "mean_absolute_difference_as_percent_of_the_mean_size": 16.4, "mean_absolute_difference_in_changes_between_members_as_percent_of_their_mean_size": 42.7}, "CCSD(T) against ωB97M-V": {"on_each_member's_sign": {"agree": 4, "disagree": 0}, "on_each_pair's_order": {"agree": 5, "disagree": 0, "too_close_to_tell": 1}, "mean_difference": 9.93, "mean_absolute_difference_as_percent_of_the_mean_size": 15.8, "mean_absolute_difference_in_changes_between_members_as_percent_of_their_mean_size": 21.9}, "ωB97M-V in C-PCM against ωB97M-V": {"on_each_member's_sign": {"agree": 4, "disagree": 0}, "on_each_pair's_order": {"agree": 5, "disagree": 0, "too_close_to_tell": 1}, "mean_difference": 1.25, "mean_absolute_difference_as_percent_of_the_mean_size": 3.8, "mean_absolute_difference_in_changes_between_members_as_percent_of_their_mean_size": 22.7}}}, {"quantity": "the path's highest free energy above the separate reactants at 25 °C, in kJ/mol", "methods_and_checks": ["Each cluster is a free molecule, whose name gives the bond that breaks after a dash, or as atoms 1 and 2 of its SMILES, and one step's rate isn't a film's etch rate. The functionals' values are def2-TZVPD single points by PySCF 2.15.1, in SMD water unless another continuum is named, on B3LYP-D4's structures, which a learned potential proposed, and with B3LYP-D4's vibrations. Any CCSD(T) is Psi4 1.11's DLPNO, with MP2's correction to the basis limit and ωB97M-V's solvation. The separate reactants are the cluster alone, and the etchant with its waters, each at 1 mol/L but for water, which is pure. Every method's barrier is along the path whose top is the lowest found by ωB97M-V, though it may start from a minimum beside that path, and every method's highest free energy is on that same path, which needn't be the lowest by the other methods. These calculations missed their check against measurements. ωB97M-V's barriers are 13 kJ/mol (17%) off on average for molecules in water, and order 49 of 53 clearly different pairs rightly, but its differences are about as far off as the measured ones are large. Against films' etch rates it's 27 kJ/mol (30%) off for Si, Ge and their compounds, and 44 (54%) too low for metals' oxides. It orders only 24 of 35 clear pairs of films rightly, and wrongly makes nitride faster than silica in dilute HF, and Ge slower than Si in H₂O₂.", "Water's own path also runs in such a bath, so a barrier above water's doesn't mean that this etchant slows the step."], "members": [{"member": "SiH₃–SiH₃", "ωB97M-V": 80.1, "PBE0-D3(BJ)": 82.0, "r²SCAN-D4": 83.0, "LC-ωPBE-D3(BJ)": 93.8, "CCSD(T)": 92.8, "ωB97M-V in C-PCM": 83.6}, {"member": "SiH₂(OH)–SiH₃", "ωB97M-V": 53.4, "PBE0-D3(BJ)": 52.7, "r²SCAN-D4": 51.0, "LC-ωPBE-D3(BJ)": 67.9, "CCSD(T)": 63.8, "ωB97M-V in C-PCM": 52.6}, {"member": "SiH(OH)₂–SiH₃", "ωB97M-V": 54.1, "PBE0-D3(BJ)": 49.7, "r²SCAN-D4": 45.2, "LC-ωPBE-D3(BJ)": 64.0, "CCSD(T)": 60.3, "ωB97M-V in C-PCM": 52.6}, {"member": "Si(OH)₃–SiH₃", "ωB97M-V": 63.0, "PBE0-D3(BJ)": 60.1, "r²SCAN-D4": 52.1, "LC-ωPBE-D3(BJ)": 66.1, "CCSD(T)": 73.4, "ωB97M-V in C-PCM": 66.8}], "agreement": {"margin": 4.0, "all methods": {"on_each_member's_sign": {"agree": 4, "disagree": 0}, "on_each_pair's_order": {"agree": 3, "disagree": 0, "too_close_to_tell": 3}}, "PBE0-D3(BJ) against ωB97M-V": {"on_each_member's_sign": {"agree": 4, "disagree": 0}, "on_each_pair's_order": {"agree": 5, "disagree": 0, "too_close_to_tell": 1}, "mean_difference": -1.52, "mean_absolute_difference_as_percent_of_the_mean_size": 4.0, "mean_absolute_difference_in_changes_between_members_as_percent_of_their_mean_size": 23.7}, "r²SCAN-D4 against ωB97M-V": {"on_each_member's_sign": {"agree": 4, "disagree": 0}, "on_each_pair's_order": {"agree": 4, "disagree": 0, "too_close_to_tell": 2}, "mean_difference": -4.82, "mean_absolute_difference_as_percent_of_the_mean_size": 10.0, "mean_absolute_difference_in_changes_between_members_as_percent_of_their_mean_size": 53.8}, "LC-ωPBE-D3(BJ) against ωB97M-V": {"on_each_member's_sign": {"agree": 4, "disagree": 0}, "on_each_pair's_order": {"agree": 3, "disagree": 0, "too_close_to_tell": 3}, "mean_difference": 10.3, "mean_absolute_difference_as_percent_of_the_mean_size": 16.4, "mean_absolute_difference_in_changes_between_members_as_percent_of_their_mean_size": 42.7}, "CCSD(T) against ωB97M-V": {"on_each_member's_sign": {"agree": 4, "disagree": 0}, "on_each_pair's_order": {"agree": 5, "disagree": 0, "too_close_to_tell": 1}, "mean_difference": 9.93, "mean_absolute_difference_as_percent_of_the_mean_size": 15.8, "mean_absolute_difference_in_changes_between_members_as_percent_of_their_mean_size": 21.9}, "ωB97M-V in C-PCM against ωB97M-V": {"on_each_member's_sign": {"agree": 4, "disagree": 0}, "on_each_pair's_order": {"agree": 5, "disagree": 0, "too_close_to_tell": 1}, "mean_difference": 1.25, "mean_absolute_difference_as_percent_of_the_mean_size": 3.8, "mean_absolute_difference_in_changes_between_members_as_percent_of_their_mean_size": 22.7}}}]}